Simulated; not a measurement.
{"formula": "Ca2TaN3", "space_group": "Cmce", "property": "phonon spectrum", "method": {"name": "harmonic phonons by finite displacements in r²SCAN", "program": "Our DFT code for the forces and phonopy 4.13 for the interpolation, with our own scripts for the force constants and sums", "known_error": "In our tests of r²SCAN, 11 of 136 crystals with a measured structure had an imaginary mode, and in 7 crystals whose lowest mode was at 20i to 73i cm⁻¹, VASP's lay within 9 cm⁻¹ of it."}, "notes": ["The force constants are from frozen waves at 6 distinct wavevectors, on a superlattice that is at least 11 Å across.", "The LO–TO splitting is from Born charges and ε∞ found by perturbation theory in our DFT code with r²SCAN.", "The zone's boundary is listed only where a wave doubles the cell.", "The dispersion's lines are in the reciprocal axes of the conventional cell, and run from Γ up to the wave that doubles the primitive cell. A point with * is interpolated, which is least sure for the lowest branches, and can make a real mode imaginary. At ζ = 0 the longitudinal modes have their shift for that direction.", "A negative frequency is an imaginary one.", "Wavevectors q are in the reciprocal axes of the conventional cell. After ≡ comes the shortest equivalent one.", "The values leave out spin–orbit coupling.", "The remaining notes are on the crystal's structure and ground state.", "The gap in r²SCAN is typically 20 to 30% too narrow, by our tests."], "caution": "Some of these results are doubtful; see the notes after them.", "values": {"has_imaginary_modes": true, "most_imaginary_frequency_cm-1": -107, "most_imaginary_at": "q = (1, 0, 0) ≡ (0, 1, 0)", "highest_frequency_cm-1": 986, "optical_frequencies_at_gamma_cm-1": [-100, -96, -94, -85, -55, -42, -31, 17, 86, 89, 99, 108, 119, 127, 146, 154, 161, 176, 188, 189, 196, 205, 215, 215, 217, 217, 227, 228, 228, 229, 233, 247, 248, 251, 252, 256, 259, 262, 278, 282, 283, 306, 312, 322, 323, 330, 337, 356, 361, 364, 381, 444, 446, 447, 448, 486, 487, 700, 710, 712, 726, 753, 781, 783, 805, 836, 868, 978, 986], "frequencies_at_zone_boundary_cm-1": {"q = (1, 0, 0) ≡ (0, 1, 0)": [-107, -103, -99, -96, -80, 45, 48, 67, 73, 92, 101, 105, 119, 124, 130, 133, 147, 148, 150, 151, 156, 192, 195, 199, 202, 203, 210, 210, 214, 220, 226, 230, 232, 234, 236, 243, 251, 254, 259, 261, 262, 262, 269, 285, 286, 286, 306, 314, 344, 363, 369, 373, 375, 376, 433, 434, 438, 442, 480, 511, 706, 726, 732, 761, 782, 782, 785, 790, 862, 863, 976, 985], "q = (1, 0, 1/2) ≡ (0, 1, 1/2)": [-104, -104, -97, -97, -64, -64, 65, 65, 85, 85, 111, 111, 118, 118, 130, 130, 143, 143, 153, 153, 177, 177, 199, 199, 201, 201, 205, 205, 223, 223, 223, 223, 230, 230, 241, 241, 248, 248, 268, 268, 270, 270, 272, 272, 285, 285, 302, 302, 363, 363, 365, 365, 377, 377, 436, 436, 438, 438, 494, 494, 714, 714, 748, 748, 782, 782, 791, 791, 861, 861, 981, 981], "q = (0, 0, 1/2)": [-96, -96, -92, -92, -48, -48, -23, -23, 45, 45, 68, 68, 76, 76, 117, 117, 145, 145, 146, 146, 189, 189, 195, 195, 196, 196, 210, 210, 224, 224, 235, 235, 239, 239, 243, 243, 251, 251, 267, 267, 281, 281, 288, 288, 299, 299, 316, 316, 353, 353, 368, 368, 373, 373, 448, 448, 448, 448, 487, 487, 706, 706, 717, 717, 782, 782, 819, 819, 864, 864, 985, 985], "q = (1/2, 1/2, 1/2)": [47, 47, 57, 57, 66, 66, 92, 92, 97, 97, 100, 100, 123, 123, 140, 140, 153, 153, 165, 165, 187, 187, 193, 193, 206, 206, 216, 216, 219, 219, 228, 228, 232, 232, 241, 241, 253, 253, 263, 263, 269, 269, 282, 282, 292, 292, 297, 297, 353, 353, 357, 357, 391, 391, 405, 405, 474, 474, 474, 474, 716, 716, 725, 725, 760, 760, 783, 783, 940, 940, 942, 942], "q = (1/2, 1/2, 0)": [58, 58, 66, 66, 73, 73, 84, 84, 91, 91, 95, 95, 116, 116, 141, 141, 155, 155, 164, 164, 187, 187, 192, 192, 210, 210, 219, 219, 221, 221, 225, 225, 238, 238, 242, 242, 252, 252, 257, 257, 268, 268, 281, 281, 288, 288, 304, 304, 354, 354, 360, 360, 380, 380, 413, 413, 469, 469, 478, 478, 714, 714, 727, 727, 759, 759, 784, 784, 939, 939, 943, 943]}, "dispersion_cm-1": {"(ζ, 0, 0)": {"ζ = 0": [-96, -94, -85, -55, -42, -31, -28, 0, 0, 0, 86, 89, 99, 108, 119, 127, 146, 154, 161, 161, 176, 189, 189, 196, 205, 215, 215, 217, 217, 227, 228, 229, 229, 233, 247, 248, 251, 252, 256, 259, 262, 282, 283, 290, 305, 312, 322, 330, 337, 355, 356, 361, 364, 381, 444, 446, 447, 449, 486, 487, 700, 710, 712, 727, 753, 781, 805, 836, 868, 876, 978, 986], "ζ = 1/2*": [44, 58, 60, 70, 72, 72, 72, 86, 90, 92, 105, 114, 118, 122, 129, 146, 146, 152, 155, 174, 177, 189, 194, 200, 210, 210, 210, 221, 223, 224, 225, 228, 229, 236, 241, 241, 246, 251, 257, 265, 265, 271, 278, 283, 290, 296, 306, 310, 345, 351, 361, 365, 371, 389, 404, 416, 465, 475, 476, 478, 711, 717, 724, 737, 753, 754, 785, 786, 933, 942, 942, 946], "ζ = 1": [-107, -103, -99, -96, -80, 45, 48, 67, 73, 92, 101, 105, 119, 124, 130, 133, 147, 148, 150, 151, 156, 192, 195, 199, 202, 203, 210, 210, 214, 220, 226, 230, 232, 234, 236, 243, 251, 254, 259, 261, 262, 262, 269, 285, 286, 286, 306, 314, 344, 363, 369, 373, 375, 376, 433, 434, 438, 442, 480, 511, 706, 726, 732, 761, 782, 782, 785, 790, 862, 863, 976, 985]}, "(0, ζ, 0)": {"ζ = 0": [-100, -96, -94, -85, -55, -42, -31, 0, 0, 0, 17, 86, 89, 99, 108, 121, 127, 146, 154, 161, 176, 188, 189, 196, 205, 215, 217, 217, 219, 227, 228, 229, 233, 245, 247, 248, 252, 256, 259, 262, 278, 278, 283, 292, 305, 312, 322, 323, 330, 337, 356, 364, 364, 381, 444, 446, 447, 449, 486, 508, 700, 710, 712, 753, 781, 783, 805, 832, 836, 873, 978, 986], "ζ = 1/2*": [-103, -101, -96, -93, -75, 21, 30, 46, 56, 83, 84, 93, 96, 105, 119, 126, 137, 151, 154, 160, 165, 185, 186, 193, 198, 209, 215, 215, 224, 224, 225, 229, 234, 237, 246, 248, 254, 255, 259, 265, 269, 270, 271, 279, 292, 304, 308, 316, 342, 361, 365, 368, 370, 378, 438, 440, 443, 446, 482, 509, 704, 716, 720, 758, 781, 783, 796, 808, 850, 871, 977, 986], "ζ = 1": [-107, -103, -99, -96, -80, 45, 48, 67, 73, 92, 101, 105, 119, 124, 130, 133, 147, 148, 150, 151, 156, 192, 195, 199, 202, 203, 210, 210, 214, 220, 226, 230, 232, 234, 236, 243, 251, 254, 259, 261, 262, 262, 269, 285, 286, 286, 306, 314, 344, 363, 369, 373, 375, 376, 433, 434, 438, 442, 480, 511, 706, 726, 732, 761, 782, 782, 785, 790, 862, 863, 976, 985]}, "(0, 0, ζ)": {"ζ = 0": [-100, -96, -94, -85, -55, -42, -31, 0, 0, 0, 17, 88, 89, 99, 108, 119, 127, 146, 154, 161, 182, 188, 189, 196, 205, 215, 217, 217, 225, 227, 228, 229, 229, 233, 247, 251, 252, 256, 259, 259, 262, 278, 282, 285, 305, 312, 322, 323, 337, 356, 361, 364, 376, 381, 446, 447, 449, 451, 486, 487, 701, 710, 712, 727, 781, 783, 805, 836, 856, 868, 984, 986], "ζ = 1/4*": [-98, -96, -94, -87, -52, -44, -29, -9, 23, 38, 40, 68, 91, 100, 106, 119, 132, 146, 151, 157, 184, 190, 190, 194, 201, 207, 210, 217, 218, 227, 231, 235, 236, 237, 242, 249, 250, 255, 262, 267, 267, 281, 284, 285, 308, 309, 310, 321, 345, 356, 363, 367, 373, 379, 446, 447, 448, 450, 486, 487, 702, 711, 712, 724, 781, 783, 809, 830, 859, 867, 984, 986], "ζ = 1/2": [-96, -96, -92, -92, -48, -48, -23, -23, 45, 45, 68, 68, 76, 76, 117, 117, 145, 145, 146, 146, 189, 189, 195, 195, 196, 196, 210, 210, 224, 224, 235, 235, 239, 239, 243, 243, 251, 251, 267, 267, 281, 281, 288, 288, 299, 299, 316, 316, 353, 353, 368, 368, 373, 373, 448, 448, 448, 448, 487, 487, 706, 706, 717, 717, 782, 782, 819, 819, 864, 864, 985, 985]}}, "density_of_states": {"bin_width_cm-1": 50, "percent_of_modes": [3, 9, 9, 9, 17, 13, 4, 7, 3, 5, 0, 0, 0, 0, 5, 5, 1, 1, 2, 2], "percent_imaginary": 4.2}, "mean_frequency_cm-1": null, "zero_point_energy_meV_per_atom": null, "vibrational_entropy_J_per_K_mol_atoms": null, "isochoric_heat_capacity_J_per_K_mol_atoms": null}, "structure": {"cell": {"a": 5.803, "b": 11.084, "c": 11.65}, "sites": [["Ca", "8f", 0, 0.0371, 0.1463], ["Ca", "8f", 0, 0.1274, 0.5794], ["Ta", "8f", 0, 0.2522, 0.3414], ["N", "8e", 0.25, 0.3197, 0.25], ["N", "8f", 0, 0.0793, 0.363], ["N", "8f", 0, 0.1578, 0.9794]], "relaxed_in": "r²SCAN", "starting_structure": "a guess, made by putting other elements into a known structure and scaling its cell"}, "ground_state": {"method": "r²SCAN", "program": "our DFT code", "energy_above_hull_meV_per_atom": 108, "magnetic_order": "none"}, "notes_on_the_results": {"notes": ["There are imaginary modes at 4 of the 6 wavevectors that were calculated. The lowest calculated mode is 107i cm⁻¹ at the zone-boundary point q = (1, 0, 0) ≡ (0, 1, 0). It has 51% of its kinetic energy on Ca and 45% on N, and moves the atoms mostly along a. N moves furthest. So the crystal would distort at 0 K, unless zero-point motion prevents it. Heat can make such a structure stable, which harmonic phonons can't show.", "The optical frequencies at Γ are without the shift of the longitudinal modes, which takes none above the highest.", "The sums over the modes don't count as values, since they need every mode to be real. With every imaginary mode, which is 4.2% of all, taken as a real one of the same size, the sums over the zone give a mean frequency of 324 cm⁻¹, a zero-point energy of 60.3 meV per atom, and at 298 K an entropy of 24.3 and a heat capacity of 19.8 J/(K·mol of atoms). The lowest gap in the spectrum runs from 511 to 700 cm⁻¹.", "The remaining notes are on the crystal's structure and ground state.", "The crystal's relaxation moved far from the starting structure.", "The crystal lies 108 meV per atom above another structure of this formula, one built by analogy with a form of Mg₂TaN₃, in space group Cmc2_1."]}, "run_times": {"this_property": ["Our DFT code, r²SCAN single point, 97 runs: from 7 s (24 atoms, 64 k-points) to 76 s (48 atoms, 32 k-points) on 16 vCPUs, summing to 51 min.", "Our DFT code, r²SCAN DFPT permittivity and Born charges with their ground state (24 atoms, 48 k-points, further k-points of its own for the field's response): 29 s on 16 vCPUs (AMD EPYC).", "phonopy, phonon spectrum and thermal properties from given force constants (24 atoms): 6 s on 4 vCPUs (AMD EPYC).", "phonopy, phonon density of states from given force constants (24 atoms): 3 s on 4 vCPUs (AMD EPYC).", "phonopy, phonon dispersion from given force constants (24 atoms): 2 s on 4 vCPUs (AMD EPYC).", "Together these used 14 vCPU-hours."]}}